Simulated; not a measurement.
{"series": "Thermal ALD on Ru(0001) from Ru(CO)5", "what_changes": "the co-reactant", "about": "These values are gathered from the members' own records, and the series may have further members that aren't given here. A pair of members is compared in the methods that have both. The methods disagree on it if two put it in opposite orders, each by more than any stated margin, and it's otherwise too close to tell if one is within that margin. Signs are counted likewise. A percentage is null where the mean size is within the margin. Agreement between methods doesn't show that they're right.", "quantities": [{"quantity": "the lowest temperature at which the film grows, limited or not, in K", "methods_and_checks": ["Our own mean-field simulations of thermal ALD on one face of the film, every 25 °C from 50 to 650 °C, with rate constants from plane-wave DFT: rev-vdW-DF2's structures and vibrations, and each functional's single points. Doses are 10 Pa of the precursor for 2 s and 100 Pa of each co-reactant for 10 s. optB88-vdW is close kin to rev-vdW-DF2, and RPBE has no dispersion, which can give a molecule a false barrier to landing. The model has only the film's own surface and buries free carbon only where a quantity says so, so it can miss the decomposition that ends a real window. It assumes that by-products never return, so that an uphill cycle can run, that a dose of Si or B limits itself, and that just one layer of a compound film can react in a cycle, and mixes freely. It also assumes that H and a co-reactant's own species don't crowd the precursor's, though in DFT's layers they do. Many windows rest on that, so a note gives rev-vdW-DF2's value with shared crowding where it differs. Each cycle has its own list of steps, whose choice can change a carbon-bearing precursor's growth hundreds of times, and decide whether there is any. A full layer can jam, since a step's products need their whole size in it, which can give a false lack of growth. Growth can be very sensitive to those sizes: making one residue 7% smaller cut one cycle's a hundredfold, and giving fragments that differ only in H their own sizes, in place of one, moved some onsets by over 200 K, in several functionals alike. Growth counts as the film's where it's near its composition, the precursor doesn't go on depositing with its residues, and no one foreign solid stays favoured, with over one atom a nm² of its foreign elements on the face, through all the doses (in unlimited growth, the precursor's) of the last cycle, or of most of the last ones where they swing. One usually is after some dose, so a real film may be impure. Growth doesn't count as self-limited where a longer dose of the precursor, or of a co-reactant with Al or Zn, was found to raise the deposit steeply, to several layers. All four functionals put every checked deposition from a halide, a carbonyl or RuO4 too far uphill, by about half of its enthalpy's mean size, so a lack of growth, or etching, may be false even where they agree. This model missed our pass mark against published processes (70% of each outcome right, and temperatures within 50 K, better than guessing their median and 75% in order). So did an earlier version, whose cases guided its changes. It ran at its own doses, on flat faces, and is fitted to no case, but wasn't built blind to any. Growth counted, self-limited or not, at any temperature that the paper tried, unless one foreign solid stayed favoured. The figures are rev-vdW-DF2's. Its new cases are too few for a pass. Of 6 processes that grew the metal, it grew it in 3, but all of those are just old cases with one more dose. In 6 that grew an oxide or a nitride, it grew no metal, but nothing else either. For 7 precursors, its temperatures of decomposition were a mean 219 K from the published ones (42% of the absolute temperature; +162 K with its sign), or 120 K (23%; +40 K) if their carbon can become graphite, against 85 K for guessing their median. Many of the published ones are only upper bounds, and one is disputed. On the old cases, which are no test of the changes, it grew the metal in 19 of the 24 that did (RPBE in 4, and rev-vdW-DF2 in 2 if every adsorbate crowds every other), and wrongly in 3 of the 11 that didn't. It was off by 78 K (16%; +58 K) in 18 lowest reported temperatures of growth, against 47 K for guessing, and by 267 K (50%; +255 K) in 8 of decomposition, or 126 K (24%; +37 K) with graphite, against 86 K. Temperatures outside 50 to 650 °C count as those ends, and without graphite 9 of the 15 precursors didn't decompose below 650 °C. Most of the processes that grew the metal burn the ligands of Ru, Rh or Ir, and none confirms the model's growth from a chloride, or of a silicide or an aluminide. The model also missed our pass mark on published processes for Co, Cu, Ni, Pt, W and four nitrides, with no silicide or aluminide among them. They were listed beforehand, but the model was then changed after runs on closely related cycles, and a few weren't calculated. In rev-vdW-DF2 it grew the metal in 13 of 15 that did (7 if every adsorbate crowds every other, and 4 in RPBE), though two of those were only a Cu precursor's own decomposition. The count stayed at 13 until more of nitrogen's steps were added, which made it 14, but that came after these results had been seen, so the gain is no test. It grew the metal in just 2 of 12 more that had been set aside as poorer tests. It grew a conducting nitride in 2 of 10 that did, and only from 450 °C. Of 28 that gave an oxide, another nitride or nothing, it wrongly grew the conductor in 11 (4 with that crowding), and nothing in 14. With O₂ or O₃ as the only co-reactant, all 12 processes of Co, Cu, Ni and W really gave oxides, but it gave the metal in 7. It was off by a mean 122 K (23% of the absolute temperature; +89 K with its sign) in 11 lowest reported temperatures of growth, most of all on the nitrides, against 79 K for guessing their median. In 11 temperatures of decomposition, many only bounds and none on Cu or Ni, it was off by 264 K (51%; +264 K), or 135 K (26%; +84 K) with graphite, against 66 K. Those figures count as 650 °C the 2 that didn't grow below that, and the 7 that didn't decompose (1 with graphite)."], "members": [{"member": "(CH3)2NNH2", "note": "None up to 923 K in rev-vdW-DF2, r²SCAN+rVV10 and optB88-vdW. With shared crowding, 348 K. The cycles already deposit from 348 K in rev-vdW-DF2 (solid C), 423 K in r²SCAN+rVV10 (solid C), 323 K in optB88-vdW (solid C) and 323 K in RPBE (solid C), and only the favouring of that solid keeps this from counting. How much of it would form wasn't calculated. The precursor's carbon has no sink in the model's main runs, so any that stays shuts the face, and limits the growth by assumption. A lack of deposition by the precursor alone, or a window's upper end, is therefore no sign that it's stable. In the other limit, if its carbon can also become graphite with no barrier, which may be too easy, the precursor alone first goes on depositing at 75 °C in rev-vdW-DF2. Only bare C atoms and chains become graphite, so any other fragments can jam the face, and delay that by over 100 K.", "RPBE": 648.0}, {"member": "(CH3)3CNH2", "note": "Perhaps lower in optB88-vdW and RPBE. The precursor's carbon has no sink in the model's main runs, so any that stays shuts the face, and limits the growth by assumption. A lack of deposition by the precursor alone, or a window's upper end, is therefore no sign that it's stable. In the other limit, if its carbon can also become graphite with no barrier, which may be too easy, the precursor alone first goes on depositing at 75 °C in rev-vdW-DF2. Only bare C atoms and chains become graphite, so any other fragments can jam the face, and delay that by over 100 K. At 200 to 225 °C in optB88-vdW the cycles don't settle, but swing, and their mean is given. Such swings need the model's uniform layer, and may not be real.", "rev-vdW-DF2": 348.0, "r²SCAN+rVV10": 373.0, "optB88-vdW": 323.0, "RPBE": 323.0}, {"member": "CH3CH(CH3)OH", "note": "Perhaps lower in optB88-vdW and RPBE. The precursor's carbon has no sink in the model's main runs, so any that stays shuts the face, and limits the growth by assumption. A lack of deposition by the precursor alone, or a window's upper end, is therefore no sign that it's stable. In the other limit, if its carbon can also become graphite with no barrier, which may be too easy, the precursor alone first goes on depositing at 75 °C in rev-vdW-DF2. Only bare C atoms and chains become graphite, so any other fragments can jam the face, and delay that by over 100 K. At 225 °C in rev-vdW-DF2 the cycles don't settle, but swing, and their mean is given. Such swings need the model's uniform layer, and may not be real.", "rev-vdW-DF2": 348.0, "r²SCAN+rVV10": 373.0, "optB88-vdW": 323.0, "RPBE": 323.0}, {"member": "CH3CH2I and then H2", "note": "None up to 923 K in rev-vdW-DF2 and r²SCAN+rVV10. Perhaps lower in optB88-vdW. With shared crowding, 348 K. The cycles already deposit from 348 K in rev-vdW-DF2 (solid C), 373 K in r²SCAN+rVV10 (solid C) and 323 K in RPBE (solid C), and only the favouring of that solid keeps this from counting. How much of it would form wasn't calculated. The precursor's carbon has no sink in the model's main runs, so any that stays shuts the face, and limits the growth by assumption. A lack of deposition by the precursor alone, or a window's upper end, is therefore no sign that it's stable. In the other limit, if its carbon can also become graphite with no barrier, which may be too easy, the precursor alone first goes on depositing at 75 °C in rev-vdW-DF2. Only bare C atoms and chains become graphite, so any other fragments can jam the face, and delay that by over 100 K. Growth counts as self-limited at 125 °C in r²SCAN+rVV10, though it's unlimited at a lower temperature. Only thresholds tell the two apart, so it may still rise in step with the dose.", "optB88-vdW": 323.0, "RPBE": 923.0}, {"member": "CH3CH2OH", "note": "Perhaps lower in optB88-vdW and RPBE. The precursor's carbon has no sink in the model's main runs, so any that stays shuts the face, and limits the growth by assumption. A lack of deposition by the precursor alone, or a window's upper end, is therefore no sign that it's stable. In the other limit, if its carbon can also become graphite with no barrier, which may be too easy, the precursor alone first goes on depositing at 75 °C in rev-vdW-DF2. Only bare C atoms and chains become graphite, so any other fragments can jam the face, and delay that by over 100 K. At 200 °C in optB88-vdW the cycles don't settle, but swing, and their mean is given. Such swings need the model's uniform layer, and may not be real.", "rev-vdW-DF2": 348.0, "r²SCAN+rVV10": 373.0, "optB88-vdW": 323.0, "RPBE": 323.0}, {"member": "CH3OH", "note": "None up to 923 K in r²SCAN+rVV10. Perhaps lower in optB88-vdW and RPBE. The cycles already deposit from 373 K in r²SCAN+rVV10 (solid C), and only the favouring of that solid keeps this from counting. How much of it would form wasn't calculated. At 75 °C rev-vdW-DF2 favours solid C after CH3OH, by 0.17 eV an atom. The model keeps such atoms on top, for another dose to remove, so a real film may be less pure, or that solid. The precursor's carbon has no sink in the model's main runs, so any that stays shuts the face, and limits the growth by assumption. A lack of deposition by the precursor alone, or a window's upper end, is therefore no sign that it's stable. In the other limit, if its carbon can also become graphite with no barrier, which may be too easy, the precursor alone first goes on depositing at 75 °C in rev-vdW-DF2. Only bare C atoms and chains become graphite, so any other fragments can jam the face, and delay that by over 100 K.", "rev-vdW-DF2": 348.0, "optB88-vdW": 323.0, "RPBE": 323.0}, {"member": "H2", "note": "Perhaps lower in optB88-vdW and RPBE. The precursor's carbon has no sink in the model's main runs, so any that stays shuts the face, and limits the growth by assumption. A lack of deposition by the precursor alone, or a window's upper end, is therefore no sign that it's stable. In the other limit, if its carbon can also become graphite with no barrier, which may be too easy, the precursor alone first goes on depositing at 75 °C in rev-vdW-DF2. Only bare C atoms and chains become graphite, so any other fragments can jam the face, and delay that by over 100 K.", "rev-vdW-DF2": 348.0, "r²SCAN+rVV10": 373.0, "optB88-vdW": 323.0, "RPBE": 323.0}, {"member": "H2O", "note": "Perhaps lower in optB88-vdW and RPBE. The precursor's carbon has no sink in the model's main runs, so any that stays shuts the face, and limits the growth by assumption. A lack of deposition by the precursor alone, or a window's upper end, is therefore no sign that it's stable. In the other limit, if its carbon can also become graphite with no barrier, which may be too easy, the precursor alone first goes on depositing at 75 °C in rev-vdW-DF2. Only bare C atoms and chains become graphite, so any other fragments can jam the face, and delay that by over 100 K.", "rev-vdW-DF2": 348.0, "r²SCAN+rVV10": 373.0, "optB88-vdW": 323.0, "RPBE": 323.0}, {"member": "HCHO", "note": "None up to 923 K in rev-vdW-DF2, r²SCAN+rVV10 and optB88-vdW. Perhaps lower in RPBE. With shared crowding, 348 K. The cycles already deposit from 348 K in rev-vdW-DF2 (solid C), 398 K in r²SCAN+rVV10 (solid C) and 348 K in optB88-vdW (solid C), and only the favouring of that solid keeps this from counting. How much of it would form wasn't calculated. The precursor's carbon has no sink in the model's main runs, so any that stays shuts the face, and limits the growth by assumption. A lack of deposition by the precursor alone, or a window's upper end, is therefore no sign that it's stable. In the other limit, if its carbon can also become graphite with no barrier, which may be too easy, the precursor alone first goes on depositing at 75 °C in rev-vdW-DF2. Only bare C atoms and chains become graphite, so any other fragments can jam the face, and delay that by over 100 K.", "RPBE": 323.0}, {"member": "HCOOH", "note": "Perhaps lower in optB88-vdW and RPBE. The precursor's carbon has no sink in the model's main runs, so any that stays shuts the face, and limits the growth by assumption. A lack of deposition by the precursor alone, or a window's upper end, is therefore no sign that it's stable. In the other limit, if its carbon can also become graphite with no barrier, which may be too easy, the precursor alone first goes on depositing at 75 °C in rev-vdW-DF2. Only bare C atoms and chains become graphite, so any other fragments can jam the face, and delay that by over 100 K.", "rev-vdW-DF2": 348.0, "r²SCAN+rVV10": 398.0, "optB88-vdW": 323.0, "RPBE": 323.0}, {"member": "HI and then H2", "note": "Perhaps lower in optB88-vdW and RPBE. The precursor's carbon has no sink in the model's main runs, so any that stays shuts the face, and limits the growth by assumption. A lack of deposition by the precursor alone, or a window's upper end, is therefore no sign that it's stable. In the other limit, if its carbon can also become graphite with no barrier, which may be too easy, the precursor alone first goes on depositing at 75 °C in rev-vdW-DF2. Only bare C atoms and chains become graphite, so any other fragments can jam the face, and delay that by over 100 K. Growth counts as self-limited at 125 °C in r²SCAN+rVV10, though it's unlimited at a lower temperature. Only thresholds tell the two apart, so it may still rise in step with the dose.", "rev-vdW-DF2": 348.0, "r²SCAN+rVV10": 373.0, "optB88-vdW": 323.0, "RPBE": 323.0}, {"member": "N2H4", "note": "Perhaps lower in optB88-vdW and RPBE. With shared crowding, 398 K. The precursor's carbon has no sink in the model's main runs, so any that stays shuts the face, and limits the growth by assumption. A lack of deposition by the precursor alone, or a window's upper end, is therefore no sign that it's stable. In the other limit, if its carbon can also become graphite with no barrier, which may be too easy, the precursor alone first goes on depositing at 75 °C in rev-vdW-DF2. Only bare C atoms and chains become graphite, so any other fragments can jam the face, and delay that by over 100 K.", "rev-vdW-DF2": 348.0, "r²SCAN+rVV10": 373.0, "optB88-vdW": 323.0, "RPBE": 323.0}, {"member": "N2O", "note": "Perhaps lower in rev-vdW-DF2, optB88-vdW and RPBE. With shared crowding, 373 K. The precursor's carbon has no sink in the model's main runs, so any that stays shuts the face, and limits the growth by assumption. A lack of deposition by the precursor alone, or a window's upper end, is therefore no sign that it's stable. In the other limit, if its carbon can also become graphite with no barrier, which may be too easy, the precursor alone first goes on depositing at 75 °C in rev-vdW-DF2. Only bare C atoms and chains become graphite, so any other fragments can jam the face, and delay that by over 100 K. Growth counts as self-limited at 125 °C in r²SCAN+rVV10, though it's unlimited at a lower temperature. Only thresholds tell the two apart, so it may still rise in step with the dose.", "rev-vdW-DF2": 323.0, "r²SCAN+rVV10": 373.0, "optB88-vdW": 323.0, "RPBE": 323.0}, {"member": "NH3", "note": "Perhaps lower in optB88-vdW and RPBE. The precursor's carbon has no sink in the model's main runs, so any that stays shuts the face, and limits the growth by assumption. A lack of deposition by the precursor alone, or a window's upper end, is therefore no sign that it's stable. In the other limit, if its carbon can also become graphite with no barrier, which may be too easy, the precursor alone first goes on depositing at 75 °C in rev-vdW-DF2. Only bare C atoms and chains become graphite, so any other fragments can jam the face, and delay that by over 100 K.", "rev-vdW-DF2": 348.0, "r²SCAN+rVV10": 373.0, "optB88-vdW": 323.0, "RPBE": 323.0}, {"member": "NH3 and then H2", "note": "Perhaps lower in optB88-vdW and RPBE. The precursor's carbon has no sink in the model's main runs, so any that stays shuts the face, and limits the growth by assumption. A lack of deposition by the precursor alone, or a window's upper end, is therefore no sign that it's stable. In the other limit, if its carbon can also become graphite with no barrier, which may be too easy, the precursor alone first goes on depositing at 75 °C in rev-vdW-DF2. Only bare C atoms and chains become graphite, so any other fragments can jam the face, and delay that by over 100 K. Growth counts as self-limited at 125 °C in r²SCAN+rVV10, though it's unlimited at a lower temperature. Only thresholds tell the two apart, so it may still rise in step with the dose.", "rev-vdW-DF2": 348.0, "r²SCAN+rVV10": 373.0, "optB88-vdW": 323.0, "RPBE": 323.0}, {"member": "O2", "note": "Perhaps lower in rev-vdW-DF2, optB88-vdW and RPBE. With shared crowding, none. The cycles already deposit from 323 K in r²SCAN+rVV10 (solid RuO2), and only the favouring of that solid keeps this from counting. How much of it would form wasn't calculated. At 75 °C rev-vdW-DF2 favours solid RuO2 after O2, by 0.86 eV an atom. The model keeps such atoms on top, for another dose to remove, so a real film may be less pure, or that solid. The precursor's carbon has no sink in the model's main runs, so any that stays shuts the face, and limits the growth by assumption. A lack of deposition by the precursor alone, or a window's upper end, is therefore no sign that it's stable. In the other limit, if its carbon can also become graphite with no barrier, which may be too easy, the precursor alone first goes on depositing at 75 °C in rev-vdW-DF2. Only bare C atoms and chains become graphite, so any other fragments can jam the face, and delay that by over 100 K. RuO2 leaves as fast as its vapour pressure in the model allows at 500 °C in RPBE. That rate is an upper bound, and the pressure can be several powers of ten off, so any etching, onset or end of growth there is unsure.", "rev-vdW-DF2": 323.0, "r²SCAN+rVV10": 373.0, "optB88-vdW": 323.0, "RPBE": 323.0}, {"member": "O2 and then CH3OH", "note": "Perhaps lower in rev-vdW-DF2, optB88-vdW and RPBE. With shared crowding, none. The cycles already deposit from 323 K in r²SCAN+rVV10 (solid RuO2), and only the favouring of that solid keeps this from counting. How much of it would form wasn't calculated. At 75 °C rev-vdW-DF2 favours solid RuO2 after O2, by 0.86 eV an atom. The model keeps such atoms on top, for another dose to remove, so a real film may be less pure, or that solid. The precursor's carbon has no sink in the model's main runs, so any that stays shuts the face, and limits the growth by assumption. A lack of deposition by the precursor alone, or a window's upper end, is therefore no sign that it's stable. In the other limit, if its carbon can also become graphite with no barrier, which may be too easy, the precursor alone first goes on depositing at 75 °C in rev-vdW-DF2. Only bare C atoms and chains become graphite, so any other fragments can jam the face, and delay that by over 100 K. RuO2 leaves as fast as its vapour pressure in the model allows at 500 °C in RPBE. That rate is an upper bound, and the pressure can be several powers of ten off, so any etching, onset or end of growth there is unsure.", "rev-vdW-DF2": 323.0, "r²SCAN+rVV10": 348.0, "optB88-vdW": 323.0, "RPBE": 323.0}, {"member": "O2 and then H2", "note": "Perhaps lower in rev-vdW-DF2, optB88-vdW and RPBE. With shared crowding, 648 K. The cycles already deposit from 323 K in r²SCAN+rVV10 (solid RuO2), and only the favouring of that solid keeps this from counting. How much of it would form wasn't calculated. At 75 °C rev-vdW-DF2 favours solid RuO2 after O2, by 0.86 eV an atom; and RuO2 after H2, by 0.69 eV an atom. The model keeps such atoms on top, for another dose to remove, so a real film may be less pure, or that solid. The precursor's carbon has no sink in the model's main runs, so any that stays shuts the face, and limits the growth by assumption. A lack of deposition by the precursor alone, or a window's upper end, is therefore no sign that it's stable. In the other limit, if its carbon can also become graphite with no barrier, which may be too easy, the precursor alone first goes on depositing at 75 °C in rev-vdW-DF2. Only bare C atoms and chains become graphite, so any other fragments can jam the face, and delay that by over 100 K. RuO2 leaves as fast as its vapour pressure in the model allows at 500 °C in RPBE. That rate is an upper bound, and the pressure can be several powers of ten off, so any etching, onset or end of growth there is unsure.", "rev-vdW-DF2": 323.0, "r²SCAN+rVV10": 373.0, "optB88-vdW": 323.0, "RPBE": 323.0}, {"member": "O2 and then NH3", "note": "Perhaps lower in rev-vdW-DF2, optB88-vdW and RPBE. With shared crowding, none. The cycles already deposit from 323 K in r²SCAN+rVV10 (solid RuO2), and only the favouring of that solid keeps this from counting. How much of it would form wasn't calculated. At 75 °C rev-vdW-DF2 favours solid RuO2 after O2, by 0.86 eV an atom; and RuO2 after NH3, by 0.71 eV an atom. The model keeps such atoms on top, for another dose to remove, so a real film may be less pure, or that solid. The precursor's carbon has no sink in the model's main runs, so any that stays shuts the face, and limits the growth by assumption. A lack of deposition by the precursor alone, or a window's upper end, is therefore no sign that it's stable. In the other limit, if its carbon can also become graphite with no barrier, which may be too easy, the precursor alone first goes on depositing at 75 °C in rev-vdW-DF2. Only bare C atoms and chains become graphite, so any other fragments can jam the face, and delay that by over 100 K. RuO2 leaves as fast as its vapour pressure in the model allows at 500 °C in RPBE. That rate is an upper bound, and the pressure can be several powers of ten off, so any etching, onset or end of growth there is unsure.", "rev-vdW-DF2": 323.0, "r²SCAN+rVV10": 373.0, "optB88-vdW": 323.0, "RPBE": 323.0}, {"member": "O3", "note": "Perhaps lower in rev-vdW-DF2, optB88-vdW and RPBE. With shared crowding, none. The cycles already deposit from 323 K in r²SCAN+rVV10 (solid RuO2), and only the favouring of that solid keeps this from counting. How much of it would form wasn't calculated. At 75 °C rev-vdW-DF2 favours solid RuO2 after O3, by 0.95 eV an atom. The model keeps such atoms on top, for another dose to remove, so a real film may be less pure, or that solid. The precursor's carbon has no sink in the model's main runs, so any that stays shuts the face, and limits the growth by assumption. A lack of deposition by the precursor alone, or a window's upper end, is therefore no sign that it's stable. In the other limit, if its carbon can also become graphite with no barrier, which may be too easy, the precursor alone first goes on depositing at 75 °C in rev-vdW-DF2. Only bare C atoms and chains become graphite, so any other fragments can jam the face, and delay that by over 100 K.", "rev-vdW-DF2": 323.0, "r²SCAN+rVV10": 373.0, "optB88-vdW": 323.0, "RPBE": 323.0}, {"member": "O3 and then H2", "note": "Perhaps lower in rev-vdW-DF2, optB88-vdW and RPBE. With shared crowding, 648 K. The cycles already deposit from 323 K in r²SCAN+rVV10 (solid RuO2), and only the favouring of that solid keeps this from counting. How much of it would form wasn't calculated. At 75 °C rev-vdW-DF2 favours solid RuO2 after O3, by 0.95 eV an atom; and RuO2 after H2, by 0.69 eV an atom. The model keeps such atoms on top, for another dose to remove, so a real film may be less pure, or that solid. The precursor's carbon has no sink in the model's main runs, so any that stays shuts the face, and limits the growth by assumption. A lack of deposition by the precursor alone, or a window's upper end, is therefore no sign that it's stable. In the other limit, if its carbon can also become graphite with no barrier, which may be too easy, the precursor alone first goes on depositing at 75 °C in rev-vdW-DF2. Only bare C atoms and chains become graphite, so any other fragments can jam the face, and delay that by over 100 K.", "rev-vdW-DF2": 323.0, "r²SCAN+rVV10": 373.0, "optB88-vdW": 323.0, "RPBE": 323.0}, {"member": "chd", "note": "Perhaps lower in optB88-vdW and RPBE. The precursor's carbon has no sink in the model's main runs, so any that stays shuts the face, and limits the growth by assumption. A lack of deposition by the precursor alone, or a window's upper end, is therefore no sign that it's stable. In the other limit, if its carbon can also become graphite with no barrier, which may be too easy, the precursor alone first goes on depositing at 75 °C in rev-vdW-DF2. Only bare C atoms and chains become graphite, so any other fragments can jam the face, and delay that by over 100 K. ", "rev-vdW-DF2": 348.0, "r²SCAN+rVV10": 373.0, "optB88-vdW": 323.0, "RPBE": 323.0}], "agreement": {"all methods but RPBE": {"on_each_member's_sign": {"agree": 19, "disagree": 0}, "on_each_pair's_order": {"agree": 0, "disagree": 0, "too_close_to_tell": 171}}, "all methods": {"on_each_member's_sign": {"agree": 20, "disagree": 0}, "on_each_pair's_order": {"agree": 0, "disagree": 0, "too_close_to_tell": 190}}, "rev-vdW-DF2 against optB88-vdW": {"on_each_member's_sign": {"agree": 19, "disagree": 0}, "on_each_pair's_order": {"agree": 0, "disagree": 0, "too_close_to_tell": 171}, "mean_difference": 15.8, "mean_absolute_difference_as_percent_of_the_mean_size": 4.9, "mean_absolute_difference_in_changes_between_members_as_percent_of_their_mean_size": null}, "r²SCAN+rVV10 against optB88-vdW": {"on_each_member's_sign": {"agree": 18, "disagree": 0}, "on_each_pair's_order": {"agree": 0, "disagree": 0, "too_close_to_tell": 153}, "mean_difference": 50.0, "mean_absolute_difference_as_percent_of_the_mean_size": 15.5, "mean_absolute_difference_in_changes_between_members_as_percent_of_their_mean_size": null}, "RPBE against optB88-vdW": {"on_each_member's_sign": {"agree": 20, "disagree": 0}, "on_each_pair's_order": {"agree": 0, "disagree": 0, "too_close_to_tell": 190}, "mean_difference": 30.0, "mean_absolute_difference_as_percent_of_the_mean_size": 9.3, "mean_absolute_difference_in_changes_between_members_as_percent_of_their_mean_size": null}}}, {"quantity": "the width of the film's window of self-limited growth up to 400 °C, in K (25 for each temperature in it)", "methods_and_checks": ["Our own mean-field simulations of thermal ALD on one face of the film, every 25 °C from 50 to 650 °C, with rate constants from plane-wave DFT: rev-vdW-DF2's structures and vibrations, and each functional's single points. Doses are 10 Pa of the precursor for 2 s and 100 Pa of each co-reactant for 10 s. optB88-vdW is close kin to rev-vdW-DF2, and RPBE has no dispersion, which can give a molecule a false barrier to landing. The model has only the film's own surface and buries free carbon only where a quantity says so, so it can miss the decomposition that ends a real window. It assumes that by-products never return, so that an uphill cycle can run, that a dose of Si or B limits itself, and that just one layer of a compound film can react in a cycle, and mixes freely. It also assumes that H and a co-reactant's own species don't crowd the precursor's, though in DFT's layers they do. Many windows rest on that, so a note gives rev-vdW-DF2's value with shared crowding where it differs. Each cycle has its own list of steps, whose choice can change a carbon-bearing precursor's growth hundreds of times, and decide whether there is any. A full layer can jam, since a step's products need their whole size in it, which can give a false lack of growth. Growth can be very sensitive to those sizes: making one residue 7% smaller cut one cycle's a hundredfold, and giving fragments that differ only in H their own sizes, in place of one, moved some onsets by over 200 K, in several functionals alike. Growth counts as the film's where it's near its composition, the precursor doesn't go on depositing with its residues, and no one foreign solid stays favoured, with over one atom a nm² of its foreign elements on the face, through all the doses (in unlimited growth, the precursor's) of the last cycle, or of most of the last ones where they swing. One usually is after some dose, so a real film may be impure. Growth doesn't count as self-limited where a longer dose of the precursor, or of a co-reactant with Al or Zn, was found to raise the deposit steeply, to several layers. All four functionals put every checked deposition from a halide, a carbonyl or RuO4 too far uphill, by about half of its enthalpy's mean size, so a lack of growth, or etching, may be false even where they agree. This model missed our pass mark against published processes (70% of each outcome right, and temperatures within 50 K, better than guessing their median and 75% in order). So did an earlier version, whose cases guided its changes. It ran at its own doses, on flat faces, and is fitted to no case, but wasn't built blind to any. Growth counted, self-limited or not, at any temperature that the paper tried, unless one foreign solid stayed favoured. The figures are rev-vdW-DF2's. Its new cases are too few for a pass. Of 6 processes that grew the metal, it grew it in 3, but all of those are just old cases with one more dose. In 6 that grew an oxide or a nitride, it grew no metal, but nothing else either. For 7 precursors, its temperatures of decomposition were a mean 219 K from the published ones (42% of the absolute temperature; +162 K with its sign), or 120 K (23%; +40 K) if their carbon can become graphite, against 85 K for guessing their median. Many of the published ones are only upper bounds, and one is disputed. On the old cases, which are no test of the changes, it grew the metal in 19 of the 24 that did (RPBE in 4, and rev-vdW-DF2 in 2 if every adsorbate crowds every other), and wrongly in 3 of the 11 that didn't. It was off by 78 K (16%; +58 K) in 18 lowest reported temperatures of growth, against 47 K for guessing, and by 267 K (50%; +255 K) in 8 of decomposition, or 126 K (24%; +37 K) with graphite, against 86 K. Temperatures outside 50 to 650 °C count as those ends, and without graphite 9 of the 15 precursors didn't decompose below 650 °C. Most of the processes that grew the metal burn the ligands of Ru, Rh or Ir, and none confirms the model's growth from a chloride, or of a silicide or an aluminide. The model also missed our pass mark on published processes for Co, Cu, Ni, Pt, W and four nitrides, with no silicide or aluminide among them. They were listed beforehand, but the model was then changed after runs on closely related cycles, and a few weren't calculated. In rev-vdW-DF2 it grew the metal in 13 of 15 that did (7 if every adsorbate crowds every other, and 4 in RPBE), though two of those were only a Cu precursor's own decomposition. The count stayed at 13 until more of nitrogen's steps were added, which made it 14, but that came after these results had been seen, so the gain is no test. It grew the metal in just 2 of 12 more that had been set aside as poorer tests. It grew a conducting nitride in 2 of 10 that did, and only from 450 °C. Of 28 that gave an oxide, another nitride or nothing, it wrongly grew the conductor in 11 (4 with that crowding), and nothing in 14. With O₂ or O₃ as the only co-reactant, all 12 processes of Co, Cu, Ni and W really gave oxides, but it gave the metal in 7. It was off by a mean 122 K (23% of the absolute temperature; +89 K with its sign) in 11 lowest reported temperatures of growth, most of all on the nitrides, against 79 K for guessing their median. In 11 temperatures of decomposition, many only bounds and none on Cu or Ni, it was off by 264 K (51%; +264 K), or 135 K (26%; +84 K) with graphite, against 66 K. Those figures count as 650 °C the 2 that didn't grow below that, and the 7 that didn't decompose (1 with graphite)."], "members": [{"member": "(CH3)2NNH2", "note": "The precursor's carbon has no sink in the model's main runs, so any that stays shuts the face, and limits the growth by assumption. A lack of deposition by the precursor alone, or a window's upper end, is therefore no sign that it's stable. In the other limit, if its carbon can also become graphite with no barrier, which may be too easy, the precursor alone first goes on depositing at 75 °C in rev-vdW-DF2. Only bare C atoms and chains become graphite, so any other fragments can jam the face, and delay that by over 100 K.", "rev-vdW-DF2": 0.0, "r²SCAN+rVV10": 0.0, "optB88-vdW": 0.0, "RPBE": 0.0}, {"member": "(CH3)3CNH2", "note": "The precursor's carbon has no sink in the model's main runs, so any that stays shuts the face, and limits the growth by assumption. A lack of deposition by the precursor alone, or a window's upper end, is therefore no sign that it's stable. In the other limit, if its carbon can also become graphite with no barrier, which may be too easy, the precursor alone first goes on depositing at 75 °C in rev-vdW-DF2. Only bare C atoms and chains become graphite, so any other fragments can jam the face, and delay that by over 100 K. At 200 to 225 °C in optB88-vdW the cycles don't settle, but swing, and their mean is given. Such swings need the model's uniform layer, and may not be real.", "rev-vdW-DF2": 0.0, "r²SCAN+rVV10": 0.0, "optB88-vdW": 0.0, "RPBE": 0.0}, {"member": "CH3CH(CH3)OH", "note": "The precursor's carbon has no sink in the model's main runs, so any that stays shuts the face, and limits the growth by assumption. A lack of deposition by the precursor alone, or a window's upper end, is therefore no sign that it's stable. In the other limit, if its carbon can also become graphite with no barrier, which may be too easy, the precursor alone first goes on depositing at 75 °C in rev-vdW-DF2. Only bare C atoms and chains become graphite, so any other fragments can jam the face, and delay that by over 100 K. At 225 °C in rev-vdW-DF2 the cycles don't settle, but swing, and their mean is given. Such swings need the model's uniform layer, and may not be real.", "rev-vdW-DF2": 0.0, "r²SCAN+rVV10": 0.0, "optB88-vdW": 0.0, "RPBE": 0.0}, {"member": "CH3CH2I and then H2", "note": "The precursor's carbon has no sink in the model's main runs, so any that stays shuts the face, and limits the growth by assumption. A lack of deposition by the precursor alone, or a window's upper end, is therefore no sign that it's stable. In the other limit, if its carbon can also become graphite with no barrier, which may be too easy, the precursor alone first goes on depositing at 75 °C in rev-vdW-DF2. Only bare C atoms and chains become graphite, so any other fragments can jam the face, and delay that by over 100 K. Growth counts as self-limited at 125 °C in r²SCAN+rVV10, though it's unlimited at a lower temperature. Only thresholds tell the two apart, so it may still rise in step with the dose.", "rev-vdW-DF2": 0.0, "r²SCAN+rVV10": 0.0, "optB88-vdW": 0.0, "RPBE": 0.0}, {"member": "CH3CH2OH", "note": "The precursor's carbon has no sink in the model's main runs, so any that stays shuts the face, and limits the growth by assumption. A lack of deposition by the precursor alone, or a window's upper end, is therefore no sign that it's stable. In the other limit, if its carbon can also become graphite with no barrier, which may be too easy, the precursor alone first goes on depositing at 75 °C in rev-vdW-DF2. Only bare C atoms and chains become graphite, so any other fragments can jam the face, and delay that by over 100 K. At 200 °C in optB88-vdW the cycles don't settle, but swing, and their mean is given. Such swings need the model's uniform layer, and may not be real.", "rev-vdW-DF2": 0.0, "r²SCAN+rVV10": 0.0, "optB88-vdW": 0.0, "RPBE": 0.0}, {"member": "CH3OH", "note": "The precursor's carbon has no sink in the model's main runs, so any that stays shuts the face, and limits the growth by assumption. A lack of deposition by the precursor alone, or a window's upper end, is therefore no sign that it's stable. In the other limit, if its carbon can also become graphite with no barrier, which may be too easy, the precursor alone first goes on depositing at 75 °C in rev-vdW-DF2. Only bare C atoms and chains become graphite, so any other fragments can jam the face, and delay that by over 100 K.", "rev-vdW-DF2": 0.0, "r²SCAN+rVV10": 0.0, "optB88-vdW": 0.0, "RPBE": 0.0}, {"member": "H2", "note": "The precursor's carbon has no sink in the model's main runs, so any that stays shuts the face, and limits the growth by assumption. A lack of deposition by the precursor alone, or a window's upper end, is therefore no sign that it's stable. In the other limit, if its carbon can also become graphite with no barrier, which may be too easy, the precursor alone first goes on depositing at 75 °C in rev-vdW-DF2. Only bare C atoms and chains become graphite, so any other fragments can jam the face, and delay that by over 100 K.", "rev-vdW-DF2": 0.0, "r²SCAN+rVV10": 0.0, "optB88-vdW": 0.0, "RPBE": 0.0}, {"member": "H2O", "note": "The precursor's carbon has no sink in the model's main runs, so any that stays shuts the face, and limits the growth by assumption. A lack of deposition by the precursor alone, or a window's upper end, is therefore no sign that it's stable. In the other limit, if its carbon can also become graphite with no barrier, which may be too easy, the precursor alone first goes on depositing at 75 °C in rev-vdW-DF2. Only bare C atoms and chains become graphite, so any other fragments can jam the face, and delay that by over 100 K.", "rev-vdW-DF2": 0.0, "r²SCAN+rVV10": 0.0, "optB88-vdW": 0.0, "RPBE": 0.0}, {"member": "HCHO", "note": "The precursor's carbon has no sink in the model's main runs, so any that stays shuts the face, and limits the growth by assumption. A lack of deposition by the precursor alone, or a window's upper end, is therefore no sign that it's stable. In the other limit, if its carbon can also become graphite with no barrier, which may be too easy, the precursor alone first goes on depositing at 75 °C in rev-vdW-DF2. Only bare C atoms and chains become graphite, so any other fragments can jam the face, and delay that by over 100 K.", "rev-vdW-DF2": 0.0, "r²SCAN+rVV10": 0.0, "optB88-vdW": 0.0, "RPBE": 0.0}, {"member": "HCOOH", "note": "The precursor's carbon has no sink in the model's main runs, so any that stays shuts the face, and limits the growth by assumption. A lack of deposition by the precursor alone, or a window's upper end, is therefore no sign that it's stable. In the other limit, if its carbon can also become graphite with no barrier, which may be too easy, the precursor alone first goes on depositing at 75 °C in rev-vdW-DF2. Only bare C atoms and chains become graphite, so any other fragments can jam the face, and delay that by over 100 K.", "rev-vdW-DF2": 0.0, "r²SCAN+rVV10": 0.0, "optB88-vdW": 0.0, "RPBE": 0.0}, {"member": "HI and then H2", "note": "The precursor's carbon has no sink in the model's main runs, so any that stays shuts the face, and limits the growth by assumption. A lack of deposition by the precursor alone, or a window's upper end, is therefore no sign that it's stable. In the other limit, if its carbon can also become graphite with no barrier, which may be too easy, the precursor alone first goes on depositing at 75 °C in rev-vdW-DF2. Only bare C atoms and chains become graphite, so any other fragments can jam the face, and delay that by over 100 K. Growth counts as self-limited at 125 °C in r²SCAN+rVV10, though it's unlimited at a lower temperature. Only thresholds tell the two apart, so it may still rise in step with the dose.", "rev-vdW-DF2": 0.0, "optB88-vdW": 0.0, "RPBE": 0.0}, {"member": "N2H4", "note": "The precursor's carbon has no sink in the model's main runs, so any that stays shuts the face, and limits the growth by assumption. A lack of deposition by the precursor alone, or a window's upper end, is therefore no sign that it's stable. In the other limit, if its carbon can also become graphite with no barrier, which may be too easy, the precursor alone first goes on depositing at 75 °C in rev-vdW-DF2. Only bare C atoms and chains become graphite, so any other fragments can jam the face, and delay that by over 100 K.", "rev-vdW-DF2": 0.0, "r²SCAN+rVV10": 0.0, "optB88-vdW": 0.0, "RPBE": 0.0}, {"member": "N2O", "note": "With shared crowding, 0 K. The precursor's carbon has no sink in the model's main runs, so any that stays shuts the face, and limits the growth by assumption. A lack of deposition by the precursor alone, or a window's upper end, is therefore no sign that it's stable. In the other limit, if its carbon can also become graphite with no barrier, which may be too easy, the precursor alone first goes on depositing at 75 °C in rev-vdW-DF2. Only bare C atoms and chains become graphite, so any other fragments can jam the face, and delay that by over 100 K. Growth counts as self-limited at 125 °C in r²SCAN+rVV10, though it's unlimited at a lower temperature. Only thresholds tell the two apart, so it may still rise in step with the dose.", "rev-vdW-DF2": 50.0, "optB88-vdW": 0.0, "RPBE": 0.0}, {"member": "NH3", "note": "The precursor's carbon has no sink in the model's main runs, so any that stays shuts the face, and limits the growth by assumption. A lack of deposition by the precursor alone, or a window's upper end, is therefore no sign that it's stable. In the other limit, if its carbon can also become graphite with no barrier, which may be too easy, the precursor alone first goes on depositing at 75 °C in rev-vdW-DF2. Only bare C atoms and chains become graphite, so any other fragments can jam the face, and delay that by over 100 K.", "rev-vdW-DF2": 0.0, "r²SCAN+rVV10": 0.0, "optB88-vdW": 0.0, "RPBE": 0.0}, {"member": "NH3 and then H2", "note": "The precursor's carbon has no sink in the model's main runs, so any that stays shuts the face, and limits the growth by assumption. A lack of deposition by the precursor alone, or a window's upper end, is therefore no sign that it's stable. In the other limit, if its carbon can also become graphite with no barrier, which may be too easy, the precursor alone first goes on depositing at 75 °C in rev-vdW-DF2. Only bare C atoms and chains become graphite, so any other fragments can jam the face, and delay that by over 100 K. Growth counts as self-limited at 125 °C in r²SCAN+rVV10, though it's unlimited at a lower temperature. Only thresholds tell the two apart, so it may still rise in step with the dose.", "rev-vdW-DF2": 0.0, "optB88-vdW": 0.0, "RPBE": 0.0}, {"member": "O2", "note": "With shared crowding, 0 K. At 75 °C rev-vdW-DF2 favours solid RuO2 after O2, by 0.86 eV an atom. The model keeps such atoms on top, for another dose to remove, so a real film may be less pure, or that solid. The precursor's carbon has no sink in the model's main runs, so any that stays shuts the face, and limits the growth by assumption. A lack of deposition by the precursor alone, or a window's upper end, is therefore no sign that it's stable. In the other limit, if its carbon can also become graphite with no barrier, which may be too easy, the precursor alone first goes on depositing at 75 °C in rev-vdW-DF2. Only bare C atoms and chains become graphite, so any other fragments can jam the face, and delay that by over 100 K. RuO2 leaves as fast as its vapour pressure in the model allows at 500 °C in RPBE. That rate is an upper bound, and the pressure can be several powers of ten off, so any etching, onset or end of growth there is unsure.", "rev-vdW-DF2": 50.0, "r²SCAN+rVV10": 50.0, "RPBE": 0.0}, {"member": "O2 and then CH3OH", "note": "With shared crowding, 0 K. At 75 °C rev-vdW-DF2 favours solid RuO2 after O2, by 0.86 eV an atom. The model keeps such atoms on top, for another dose to remove, so a real film may be less pure, or that solid. The precursor's carbon has no sink in the model's main runs, so any that stays shuts the face, and limits the growth by assumption. A lack of deposition by the precursor alone, or a window's upper end, is therefore no sign that it's stable. In the other limit, if its carbon can also become graphite with no barrier, which may be too easy, the precursor alone first goes on depositing at 75 °C in rev-vdW-DF2. Only bare C atoms and chains become graphite, so any other fragments can jam the face, and delay that by over 100 K. RuO2 leaves as fast as its vapour pressure in the model allows at 500 °C in RPBE. That rate is an upper bound, and the pressure can be several powers of ten off, so any etching, onset or end of growth there is unsure.", "rev-vdW-DF2": 50.0, "r²SCAN+rVV10": 75.0, "RPBE": 0.0}, {"member": "O2 and then H2", "note": "With shared crowding, 0 K. At 75 °C rev-vdW-DF2 favours solid RuO2 after O2, by 0.86 eV an atom; and RuO2 after H2, by 0.69 eV an atom. The model keeps such atoms on top, for another dose to remove, so a real film may be less pure, or that solid. The precursor's carbon has no sink in the model's main runs, so any that stays shuts the face, and limits the growth by assumption. A lack of deposition by the precursor alone, or a window's upper end, is therefore no sign that it's stable. In the other limit, if its carbon can also become graphite with no barrier, which may be too easy, the precursor alone first goes on depositing at 75 °C in rev-vdW-DF2. Only bare C atoms and chains become graphite, so any other fragments can jam the face, and delay that by over 100 K. RuO2 leaves as fast as its vapour pressure in the model allows at 500 °C in RPBE. That rate is an upper bound, and the pressure can be several powers of ten off, so any etching, onset or end of growth there is unsure.", "rev-vdW-DF2": 50.0, "r²SCAN+rVV10": 50.0, "RPBE": 0.0}, {"member": "O2 and then NH3", "note": "With shared crowding, 0 K. At 75 °C rev-vdW-DF2 favours solid RuO2 after O2, by 0.86 eV an atom; and RuO2 after NH3, by 0.71 eV an atom. The model keeps such atoms on top, for another dose to remove, so a real film may be less pure, or that solid. The precursor's carbon has no sink in the model's main runs, so any that stays shuts the face, and limits the growth by assumption. A lack of deposition by the precursor alone, or a window's upper end, is therefore no sign that it's stable. In the other limit, if its carbon can also become graphite with no barrier, which may be too easy, the precursor alone first goes on depositing at 75 °C in rev-vdW-DF2. Only bare C atoms and chains become graphite, so any other fragments can jam the face, and delay that by over 100 K. RuO2 leaves as fast as its vapour pressure in the model allows at 500 °C in RPBE. That rate is an upper bound, and the pressure can be several powers of ten off, so any etching, onset or end of growth there is unsure.", "rev-vdW-DF2": 50.0, "r²SCAN+rVV10": 50.0, "RPBE": 0.0}, {"member": "O3", "note": "With shared crowding, 0 K. At 75 °C rev-vdW-DF2 favours solid RuO2 after O3, by 0.95 eV an atom. The model keeps such atoms on top, for another dose to remove, so a real film may be less pure, or that solid. The precursor's carbon has no sink in the model's main runs, so any that stays shuts the face, and limits the growth by assumption. A lack of deposition by the precursor alone, or a window's upper end, is therefore no sign that it's stable. In the other limit, if its carbon can also become graphite with no barrier, which may be too easy, the precursor alone first goes on depositing at 75 °C in rev-vdW-DF2. Only bare C atoms and chains become graphite, so any other fragments can jam the face, and delay that by over 100 K.", "rev-vdW-DF2": 50.0, "r²SCAN+rVV10": 50.0, "RPBE": 0.0}, {"member": "O3 and then H2", "note": "With shared crowding, 0 K. At 75 °C rev-vdW-DF2 favours solid RuO2 after O3, by 0.95 eV an atom; and RuO2 after H2, by 0.69 eV an atom. The model keeps such atoms on top, for another dose to remove, so a real film may be less pure, or that solid. The precursor's carbon has no sink in the model's main runs, so any that stays shuts the face, and limits the growth by assumption. A lack of deposition by the precursor alone, or a window's upper end, is therefore no sign that it's stable. In the other limit, if its carbon can also become graphite with no barrier, which may be too easy, the precursor alone first goes on depositing at 75 °C in rev-vdW-DF2. Only bare C atoms and chains become graphite, so any other fragments can jam the face, and delay that by over 100 K.", "rev-vdW-DF2": 50.0, "r²SCAN+rVV10": 50.0, "RPBE": 0.0}, {"member": "chd", "note": "The precursor's carbon has no sink in the model's main runs, so any that stays shuts the face, and limits the growth by assumption. A lack of deposition by the precursor alone, or a window's upper end, is therefore no sign that it's stable. In the other limit, if its carbon can also become graphite with no barrier, which may be too easy, the precursor alone first goes on depositing at 75 °C in rev-vdW-DF2. Only bare C atoms and chains become graphite, so any other fragments can jam the face, and delay that by over 100 K. ", "rev-vdW-DF2": 0.0, "r²SCAN+rVV10": 0.0, "optB88-vdW": 0.0, "RPBE": 0.0}]}]}